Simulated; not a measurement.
{"film": "amorphous In–Ga–Zn oxide (In:Ga:Zn = 3:2:1)", "defect": "an added O₂ molecule", "series": "O₂ molecules in amorphous In–Ga–Zn oxide (In:Ga:Zn = 3:2:1), from site to site", "method": "Plane-wave PAW DFT in our DFT code, at the one k-point (¼, ¼, ¼) and at the film's own fixed lattice. r²SCAN found the structures, with the middle of a smooth cutoff at 330 eV in the searches and then at 540 eV. HSE06, DD-PBE0 and HISS are single points at those structures, at 510 eV. DD-PBE0 has 1/ε∞ = 0.267 of exact exchange, by the film's calculated ε∞, and HISS is a double range-separated hybrid. An even number of electrons was relaxed without spin, and then tested for a lower magnetic state in r²SCAN, but not in the hybrids. \"HSE06, relaxed\" is no single point, but has each structure converged again in HSE06. At each charge DFT relaxed starting structures about the site. Where a first round of those gave a form of the wanted sort, with an even number of electrons, a learned potential proposed more. The lowest form of that sort was taken, which needn't be the lowest in the cell. Where hops were searched, it then settled, step by step, into any lower minimum that it reaches with its charge kept, either over less than 0.2 eV or, if that minimum is no hop away, by a way no higher than its lowest hop. The film wasn't annealed about it. The two added O stay bonded: as a molecule at 0, a superoxide at −1 and a peroxide at −2. Unlike other even forms, the molecule was relaxed with spin, as a triplet, and has to keep at least 1.4 of its spin of 2 on its own atoms. Two separate added O may lie lower, and so may the charge −4, as two oxide ions. The first starts lay within about 3.5 Å of the chosen O, and were followed wherever they relaxed to. No dispersion correction was added, which would lower a molecule's energy in the film. Its turning and rattling are treated as harmonic vibrations, which is crude in a wide void. A hop moves the defect by over 1.5 Å, or changes which anions are bonded to each other. It keeps its charge all the way, and in r²SCAN has a barrier back of at least 0.15 eV. Ways on which the charge leaves for a band weren't aimed at, and don't count. A hop may only cross the void that it's in, and leaving that can take several times as much, so the lowest doesn't show how mobile it is. It starts beside its cell's widest void, so the barriers to leaving that are probably higher than those between narrower places. Only the triplet's moves to other voids were aimed at, and at most sites only to those in which the molecule has at least 1.6 of its spin. That shuts out narrow voids, and any where it shares its spin with the film's O. A way counts if it keeps 1.4 at every minimum, though it may have less at a saddle. Splitting, or bonding to the film's O as a singlet, may be easier. A hop's barrier is r²SCAN's highest saddle over the start, with no zero-point energy or correction for images. Where it has several, those within 0.1 eV of that one were tested too, and some lower ones, as where its prefactor is large. Its rate adds the waiting time over any of them that lengthens the wait by a quarter or more in some method. An untested one may still be the slowest. A rate is along that one way, and counts no time in any minimum but the start. A hop's end may fall further. A single hop may be undone, so these aren't the activation energies of diffusion. Climbing-image nudged elastic bands (NEBs) ran towards the likeliest neighbouring minima. A saddle was sought at each hump, and any that converged was relaxed down both sides, until saddles, or NEBs with no hump, joined the two ends, or a few rounds had run. The lowest hops found are given, with each sort of end in turn. Rates are from harmonic transition-state theory with quantum modes and no thermal expansion, times Skodje and Truhlar's tunnelling factor for a parabolic barrier. A prefactor is one saddle's rate divided by exp(−barrier/kT), so it includes the zero-point energy, which the barrier leaves out. Every method's rate has r²SCAN's prefactor, in which any other mode within 15 cm⁻¹ of zero counts as 15. The modes are the whole cell's, at the lower cutoff. Structures and charges are r²SCAN's. A way that was still unjoined after a few rounds of NEBs was dropped, unless those put it under every joined hop, in which case more were run. In, Ga and Zn count as bonded to O, F or N within 2.65, 2.35 and 2.5 Å, and to Cl within 0.35 more. Two anions are bonded within 2.1 Å, or 2.3 with Cl. A metal's count of O leaves out an added O₂. Its bond to O is broken or made if it passes that length by 0.15 Å on both sides.", "film's_making": "The film is modelled by 8 cubic, periodic and stoichiometric cells of 174 atoms, with no surface and no hydrogen of their own. A learned potential cooled each from a melt, at 10 K/ps from 1,900 to 700 K, at no pressure. r²SCAN relaxed the cells to zero pressure, though a cube keeps a shear stress of about 1 GPa, and aged them: it put a vacancy (neutral, and +2) or a proton at each O, or a hydride beside each metal atom, relaxed, undid that and relaxed again, and kept any form that was over 0.04 eV lower with no O–O or metal–metal bond. A wider search can still find lower ones. A sputtered or ALD film isn't made so, and its structure may differ.", "known_errors": "At 14 sites of seven such defects in two compositions, r²SCAN's search was repeated with about twice the starts and paths. Two, of F and Cl in an O's place, found lower starts and hadn't ended. Of the others' 14 lowest barriers, eight stayed within 0.05 eV, and six fell, by 3 to 23%, so a lower hop is often missed. Converged again in cells four times as large, in r²SCAN at the lower cutoff, 13 barriers moved by 0.06 eV (root mean square; 4% of their mean), and one of them by about 20%. Another, which moves 26 atoms, didn't converge there. At the same structures, 94 r²SCAN barriers, none of them O₂'s, differed in VASP by 0.05 eV (root mean square; 4% of their mean), and the oxide ion's by 9%. Against the RPA at the same structures, 131 barriers of F, Cl, N₂ and the oxide ion differed by 8% in r²SCAN, 4% in HSE06, 5% in DD-PBE0 and 14% in HISS (root mean squares, over their mean of 1.3 eV). These defects' prefactors weren't tested, and nor was the harmonic approximation.", "lab_check": "We know of no measured barrier or rate that is surely this defect's, so these values are unchecked.", "cell": {"atoms": "In36 Ga24 Zn12 O102", "side_Å": 13.09, "film's_density_g/cm³": 6.15}, "site": "cell 6, site 107, an O that was chosen beside its cell's widest void", "charges": [{"charge": "0", "start": {"it_is": "a triplet O₂ molecule", "bonds": ["O–O at 1.212 Å"], "its_anions": [{"atom": "O", "its_metals_(and_how_many_O_each_has)": "none", "Bader_charge_e": -0.05, "spin": 0.91}, {"atom": "O", "its_metals_(and_how_many_O_each_has)": "none", "Bader_charge_e": -0.12, "spin": 0.85}]}, "other_charges'_lowest_forms,_with_electrons_at_the_conduction_edge": {"−1": {"away_Å": 0.7, "over_this_start,_with_that_move_but_no_barrier_eV": {"r²SCAN": -0.38, "HSE06": -0.59, "DD-PBE0": -0.96, "HISS": -1.03, "HSE06, relaxed": -0.65}}, "−2": {"away_Å": 0.8, "over_this_start,_with_that_move_but_no_barrier_eV": {"r²SCAN": -0.2, "HSE06": -0.53, "DD-PBE0": -1.25, "HISS": -1.32, "HSE06, relaxed": -0.67}}}, "search": "12 relaxations at neighbouring places, 10 NEBs and 9 saddles, some of which may be the same", "hops": [{"hop": "O₂ moves to another place", "its_move_Å": 5.0, "saddles_on_the_way": 1, "film's_change": {"furthest_move": "O by 5.32 Å", "move_over_0.5_Å": "3 O", "bonds_broken": "2 In–O", "bonds_made": "2 In–O and 1 Zn–O"}, "saddle": {"its_unstable_mode_moves_most": "O", "bonds": ["O–O at 1.240 Å"], "its_anions": [{"atom": "O", "its_metals_(and_how_many_O_each_has)": "In at 2.50 Å (5 O)", "Bader_charge_e": -0.15, "spin": 0.8}, {"atom": "O", "its_metals_(and_how_many_O_each_has)": "In at 2.41 Å (5 O)", "Bader_charge_e": -0.24, "spin": 0.7}], "moving_O's_metals": "In at 2.50 Å (5 O)", "atoms_within_3.5_Å_of_the_moving_O_xyz": "O 0.00 0.00 0.00; O -0.84 0.55 -0.73; O 0.69 -2.04 0.62; O 0.84 2.27 0.42; In 1.53 -0.55 1.90; Ga 0.88 2.15 -1.39; Ga -0.52 2.09 1.65; In -1.15 -2.53 -0.33; O -0.56 -1.84 -2.23; O 0.34 0.93 2.78; O -2.22 1.71 1.07; O -2.84 -1.29 -0.27; Ga -3.14 0.53 -0.13; O 0.07 1.41 -2.87; In -1.42 -0.07 -2.98; O 2.56 1.44 -1.80", "imaginary_wavenumber_cm⁻¹": 153}, "end": {"it_is": "a triplet O₂ molecule", "bonds": ["O–O at 1.223 Å"], "its_anions": [{"atom": "O", "its_metals_(and_how_many_O_each_has)": "none", "Bader_charge_e": -0.1, "spin": 0.86}, {"atom": "O", "its_metals_(and_how_many_O_each_has)": "In at 2.53 Å (6 O)", "Bader_charge_e": -0.16, "spin": 0.79}]}, "end_over_the_start_eV": {"r²SCAN": 0.58, "HSE06": 0.69, "DD-PBE0": 0.7, "HISS": 0.75, "HSE06, relaxed": 0.67}, "barrier_eV": {"r²SCAN": 1.98, "HSE06": 2.31, "DD-PBE0": 2.35, "HISS": 2.62, "HSE06, relaxed": 2.29}, "barrier's_range_across_methods": {"eV": 0.64, "percent_of_their_mean": 28}, "zero-point_change_eV": -0.05, "rates": {"100 °C": {"prefactor_THz": 9.0, "log10_of_the_rate_per_second": {"r²SCAN": -13.7, "HSE06": -18.3, "DD-PBE0": -18.8, "HISS": -22.5, "HSE06, relaxed": -17.9}, "range_in_decades": 8.7}, "250 °C": {"prefactor_THz": 6.9, "log10_of_the_rate_per_second": {"r²SCAN": -6.2, "HSE06": -9.4, "DD-PBE0": -9.8, "HISS": -12.4, "HSE06, relaxed": -9.2}, "range_in_decades": 6.2}, "400 °C": {"prefactor_THz": 6.1, "log10_of_the_rate_per_second": {"r²SCAN": -2.0, "HSE06": -4.5, "DD-PBE0": -4.8, "HISS": -6.8, "HSE06, relaxed": -4.3}, "range_in_decades": 4.8}}, "notes": ["At the saddle, the program warns of unconfirmed_state in r²SCAN."]}], "notes": ["In r²SCAN, HSE06, DD-PBE0, HISS and relaxed HSE06, another charge's lowest form lies under the top of every hop that was found, so it may sooner change its charge in a film that has free electrons. Doing so in place may take more."]}], "note_on_the_runs": "A run of rough relaxations has up to four, with the time of all and the steps of the longest.", "run_times": ["rough r²SCAN relaxations of a search, in our DFT code, 3 runs (176 atoms): 1,007 to 1,476 s each on 8 vCPUs (AMD EPYC, Intel Xeon).", "rough r²SCAN bands, with their saddles and descents, in our DFT code, 10 runs (176 atoms): 245 to 6,860 s each on 8 vCPUs (AMD EPYC, Intel Xeon).", "r²SCAN saddle search and single point, in our DFT code (176 atoms): 1,142 s on 16 vCPUs (Intel Xeon 6975P-C).", "single points in HSE06, DD-PBE0, HISS, with the search for lower states, in our DFT code, 2 runs (176 atoms): 281 to 320 s each on one H100.", "HSE06 saddle search and single point, in our DFT code (176 atoms): 155 s on one H100.", "r²SCAN relaxation and single point, in our DFT code (176 atoms): 443 s on 16 vCPUs (AMD EPYC).", "HSE06 relaxation and single point, in our DFT code (176 atoms): 86 s on one H100.", "the whole cell's rough r²SCAN force constants, by finite differences, in our DFT code, 2 runs (176 atoms): 367 to 376 s each on one H100."]}